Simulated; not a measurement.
{"series": "Adsorption of the fluoromethanes on aminated monoclinic HfO₂(001), with 3.8 bridging NH₂ and 3.8 bridging OH per nm²", "what_changes": "the number of F", "about": "These values are gathered from the members' own records, and the series may have further members that aren't given here. A pair of members is compared in the methods that have both. The methods disagree on it if two put it in opposite orders, each by more than any stated margin, and it's otherwise too close to tell if one is within that margin. Signs are counted likewise. A percentage is null where the mean size is within the margin. Agreement between methods doesn't show that they're right.", "quantities": [{"quantity": "adsorption energy, in eV", "methods_and_checks": ["Plane-wave PAW DFT, with one adsorbate in a periodic slab's cell. A learned potential proposed the poses, r²SCAN+rVV10 relaxed the best, and the other functionals took its lowest structure, which they relaxed again on metals and left as it was elsewhere, so another form may be lower in them. Each value is for the lowest structure found in which the adsorbate stays whole, counted from the clean slab and the free adsorbate, and is negative for binding. A member that reacted in every start, or in effect in its lowest structure, is missing. Reactions weren't searched for and no barrier was calculated, so a member with no remark on a lower product may be only metastable too. Members can also differ in their cell, as each one's coverage shows, and unlike surfaces in their slab's thickness and in how fully they're ended."], "members": [{"member": "CH4", "note": "0.9 per nm²; no bond to the surface; counted from a metastable form of the clean slab; its class is unchecked against measurements", "r²SCAN+rVV10": -0.23, "rev-vdW-DF2": -0.17, "RPBE-D3": -0.24, "HSE06-D3": -0.25, "ωB97M-V": -0.24}, {"member": "CHF3", "note": "0.9 per nm²; F partly bonded to the surface's Hf at 2.84 Å; counted from a metastable form of the clean slab; its class is unchecked against measurements", "r²SCAN+rVV10": -0.45, "rev-vdW-DF2": -0.32, "RPBE-D3": -0.29, "HSE06-D3": -0.37, "ωB97M-V": -0.44}, {"member": "CF4", "note": "0.9 per nm²; no bond to the surface; counted from a metastable form of the clean slab; its class is unchecked against measurements", "r²SCAN+rVV10": -0.31, "rev-vdW-DF2": -0.19, "RPBE-D3": -0.16, "HSE06-D3": -0.22, "ωB97M-V": -0.3}], "agreement": {"margin": 0.05, "all methods": {"on_each_member's_sign": {"agree": 3, "disagree": 0}, "on_each_pair's_order": {"agree": 1, "disagree": 1, "too_close_to_tell": 1}}, "rev-vdW-DF2 against r²SCAN+rVV10": {"on_each_member's_sign": {"agree": 3, "disagree": 0}, "on_each_pair's_order": {"agree": 2, "disagree": 0, "too_close_to_tell": 1}, "mean_difference": 0.103, "mean_absolute_difference_as_percent_of_the_mean_size": 31.3, "mean_absolute_difference_in_changes_between_members_as_percent_of_their_mean_size": 31.8}, "RPBE-D3 against r²SCAN+rVV10": {"on_each_member's_sign": {"agree": 3, "disagree": 0}, "on_each_pair's_order": {"agree": 1, "disagree": 1, "too_close_to_tell": 1}, "mean_difference": 0.1, "mean_absolute_difference_as_percent_of_the_mean_size": 32.3, "mean_absolute_difference_in_changes_between_members_as_percent_of_their_mean_size": 77.3}, "HSE06-D3 against r²SCAN+rVV10": {"on_each_member's_sign": {"agree": 3, "disagree": 0}, "on_each_pair's_order": {"agree": 2, "disagree": 0, "too_close_to_tell": 1}, "mean_difference": 0.05, "mean_absolute_difference_as_percent_of_the_mean_size": 19.2, "mean_absolute_difference_in_changes_between_members_as_percent_of_their_mean_size": 50.0}, "ωB97M-V against r²SCAN+rVV10": {"on_each_member's_sign": {"agree": 3, "disagree": 0}, "on_each_pair's_order": {"agree": 3, "disagree": 0}, "mean_difference": 0.00333, "mean_absolute_difference_as_percent_of_the_mean_size": 3.0, "mean_absolute_difference_in_changes_between_members_as_percent_of_their_mean_size": 9.1}}}]}